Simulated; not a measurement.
{"material": "R-3m Cs₂O(0001) on Pnma BiF₃(101)", "family": "junctions of semiconductors and insulators", "design": {"substrate": "BiF3", "film": "Cs2O", "fit": 1}, "method": "One abrupt interface between two stoichiometric slabs in vacuum, at 0 K, with the film strained to the substrate. Indices are on the axes of each space group's standard setting. Each crystal was relaxed beforehand in r²SCAN+rVV10 in VASP. The learned potential PET-MAD ranked its faces and endings, and with D3 chose the arrangement, and but for magnetic metals and some other magnets set the film's thinning and inner displacements and each slab's far face, which DFT holds as they are. r²SCAN+rVV10 in our DFT code (PAW, 480 eV, dipole correction) relaxed up to 6 Å on each side of the interface, and the same atoms of each slab alone, for up to three pairs of endings. The values are those of the pair with the highest work of separation less the cost of its two cuts, which is the potential's less what the bare slabs gain in DFT. Band edges are those of the unstrained bulk crystals in HSE06, plus any spin–orbit shift, lined up by the atoms' potentials in each slab's middle, and followed to the interface along any field there. The spin–orbit shifts of BiF₃ are HSE06's own, on that build. They're how far the whole zone's edges move, against the mean potential, when the coupling is turned on. The spin–orbit shifts of Cs₂O are from r²SCAN in VASP.", "check_against_measurements": {"summary": "The valence offsets were compared with published measurements on 103 pairs, whatever face was measured, and the conduction offsets on 40, many of them derived from measured gaps. They were 0.91 and 0.93 eV off (root mean square). Half of the valence offsets were within 0.38 eV, but 19 missed by over 1 eV, and the worst by 3.9 eV. Sorted afterwards, those with a face that is said to be made neutral by a partly filled plane, or with a warning of a field, did no better than predicting no change, and those with a gap of over 6 eV were about 1.2 eV off. The work and the dipole are unchecked. About a fifth of the library was added after this comparison: most of its magnets, ordered alloys and semimetals, every crystal of over 24 atoms, and those with Pr, Nd or a noble gas.", "properties": {"valence offset": {"bar": "missed, with a mean error in a change of 0.92 eV, against a bar of 0.35 and 1.76 for predicting no change", "least_change_taken_as_resolved": "0.95 eV"}, "conduction offset": {"bar": "missed, with a mean error in a change of 0.70 eV, against a bar of 0.35 and 1.42 for predicting no change", "least_change_taken_as_resolved": "0.95 eV"}}}, "known_limit": "Our DFT code often warns that a k-mesh, which is shifted off Γ, lacks the crystal's symmetry. For 107 bulk crystals with that warning, the HSE06 gaps were within 0.1 eV of VASP's. Its effect on the slabs is untested.", "warnings": ["Nothing tests how far the two crystals would react in time, or whether this interface could be grown. Other faces, endings or oxygen contents can give very different values."], "caution": "Some of these results are doubtful; see the notes after them.", "substrate": {"formula": "BiF3", "space_group": "Pnma", "lattice_lengths_A": [6.781, 7.146, 4.369], "face": "(101)", "cells_in_the_ending": 1, "outer_planes_before_relaxing": "F, F at 0.5 Å, BiF₂ at 1.2 Å, BiF₂ at 1.8 Å (the cut goes through a plane of F₂, and leaves it partly filled, with F)", "on_the_relaxed_bare_face": "each element's outermost atom lies at a depth of 0.0 Å for F and 1.3 Å for Bi", "hse06_gap_eV": 5.42, "r2scan_rvv10_gap_without_spin_orbit_coupling_eV": 5.67, "spin_orbit_coupling_included": true, "bare_ionisation_energy_eV": 9.4, "bare_electron_affinity_eV": 3.99}, "film": {"formula": "Cs2O", "space_group": "R-3m", "lattice_lengths_A": [4.155, 4.155, 19.272], "face": "(0001)", "cells_in_the_ending": 1, "outer_planes_before_relaxing": "Cs, O at 1.5 Å", "on_the_relaxed_bare_face": "each element's outermost atom lies at a depth of 0.0 Å for Cs and 1.5 Å for O", "note": "The lattice lengths are the unstrained crystal's, and the bare levels the strained film's.", "hse06_gap_eV": 2.27, "r2scan_rvv10_gap_without_spin_orbit_coupling_eV": 1.58, "spin_orbit_coupling_included": true, "bare_ionisation_energy_eV": 2.27, "bare_electron_affinity_eV": 0.0}, "fit": "4 cells of Cs₂O(0001) on 1 of BiF₃(101), with [10-10] along [010], in 57.6 Å² and 116 atoms; the film is strained by −0.7% and −2.9% in the plane and +2.5% along its normal", "values": {"valence_offset_eV": 5.39, "conduction_offset_eV": 2.24, "work_of_separation_J_per_m2": 0.32, "shortest_distance_across_A": 3.02, "interface_dipole_eV": -1.74, "alignment": "staggered (type II), with the lower conduction edge in BiF₃ and the higher valence edge in Cs₂O"}, "standard_errors": {}, "definitions": {"valence_offset_eV": "The film's valence edge less the substrate's.", "conduction_offset_eV": "The film's conduction edge less the substrate's.", "work_of_separation_J_per_m2": "The energy to part the interface into two relaxed slabs, with the film still strained.", "shortest_distance_across_A": "The shortest distance between an atom of the substrate and one of the film.", "interface_dipole_eV": "How far joining raises the film's levels against the substrate's, from where a common vacuum level puts them."}, "search": ["the learned potential PET-MAD, with D3's dispersion, relaxed 32 placings, and has a work of separation of 0.69 J/m² for this one", "BiF₃ ends, before relaxing and in one cell of its face, in F, F at 0.5 Å, BiF₂ at 1.2 Å, BiF₂ at 1.8 Å (the cut goes through a plane of F₂, and leaves it partly filled, with F)", "Cs₂O ends, before relaxing and in one cell of its face, in Cs, O at 1.5 Å"], "other_endings": [], "bonding": "shortest distance across 3.02 Å (Cs–F, the film's atom first); contacts within 1.17 times their covalent radii and 0.7 Å of both atoms' shortest: Cs–F 8.7 per nm² at 3.02–3.52 Å", "structure": {"cell_A": [[7.146, 0.0, 0.0], [0.0, 8.066, 0.0], [0.0, 0.0, 50.4]], "symbols": "F F F F Bi F F Bi Bi F F Bi F F F F F F F F Bi F F Bi Bi F F Bi F F F F F F F F Bi F F Bi Bi F F Bi F F F F F F F F Bi F F Bi Bi F F Bi F F F F F F F F Bi F F Bi Bi F F Bi F F F F Cs O Cs Cs O Cs Cs O Cs Cs O Cs Cs O Cs Cs O Cs Cs O Cs Cs O Cs Cs O Cs Cs O Cs Cs O Cs Cs O Cs", "substrate_atoms": 80, "positions_from_the_learned_potential_A": [[1.78, 2.91, 6.64], [1.78, 6.69, 7.16], [4.01, 4.95, 7.47], [6.7, 4.94, 7.48], [1.78, 1.0, 7.94], [4.06, 0.29, 8.16], [6.66, 0.3, 8.16], [1.78, 4.73, 8.12], [5.35, 6.17, 8.73], [3.12, 2.58, 8.87], [0.46, 2.58, 8.88], [5.36, 1.86, 9.37], [3.12, 6.15, 9.61], [0.46, 6.14, 9.6], [5.36, 4.35, 10.04], [1.78, 0.53, 10.13], [5.36, 0.02, 10.59], [1.78, 4.21, 10.89], [4.08, 2.35, 11.3], [6.64, 2.35, 11.3], [1.78, 6.43, 11.5], [4.07, 5.93, 12.04], [6.64, 5.93, 12.03], [1.78, 2.16, 12.03], [5.36, 3.97, 12.5], [3.09, 0.2, 12.51], [0.49, 0.2, 12.51], [5.36, 7.68, 13.0], [3.09, 3.77, 13.23], [0.49, 3.77, 13.23], [5.36, 1.96, 13.8], [1.79, 6.16, 13.91], [5.36, 5.67, 14.31], [1.79, 1.8, 14.41], [4.06, 8.06, 14.98], [6.66, 8.06, 14.98], [1.79, 4.15, 15.22], [4.06, 3.57, 15.7], [6.66, 3.57, 15.7], [1.79, 7.86, 15.71], [5.36, 1.6, 16.17], [3.09, 5.9, 16.19], [0.49, 5.9, 16.19], [5.36, 5.32, 16.67], [3.09, 1.4, 16.9], [0.49, 1.4, 16.9], [5.36, 7.66, 17.48], [1.79, 3.79, 17.58], [5.36, 3.31, 17.98], [1.79, 7.5, 18.09], [4.06, 5.7, 18.66], [6.66, 5.7, 18.66], [1.79, 1.78, 18.89], [4.06, 1.2, 19.37], [6.66, 1.2, 19.37], [1.79, 5.5, 19.39], [5.36, 7.31, 19.8], [3.08, 3.54, 19.93], [0.5, 3.54, 19.91], [5.36, 2.98, 20.25], [3.08, 7.12, 20.7], [0.5, 7.12, 20.7], [5.36, 5.32, 21.23], [1.77, 1.38, 21.42], [5.37, 0.95, 21.52], [1.78, 5.18, 21.93], [4.1, 3.3, 22.38], [6.64, 3.32, 22.38], [1.79, 7.53, 22.57], [4.02, 6.98, 23.27], [6.73, 7.0, 23.29], [1.77, 3.26, 23.21], [5.34, 4.81, 23.52], [3.06, 1.27, 23.92], [0.51, 1.32, 23.95], [5.36, 0.83, 23.88], [3.15, 4.55, 24.43], [0.43, 4.52, 24.47], [5.34, 2.95, 24.87], [5.36, 7.97, 25.8], [4.38, 2.36, 43.76], [3.19, 0.35, 42.19], [1.98, 2.35, 40.69], [3.18, 0.33, 37.27], [1.99, 2.35, 35.73], [0.79, 0.33, 34.18], [2.04, 2.33, 30.97], [0.78, 0.34, 29.63], [3.14, 0.36, 27.84], [4.38, 6.39, 43.76], [3.19, 4.38, 42.19], [1.98, 6.39, 40.69], [3.18, 4.36, 37.27], [1.99, 6.38, 35.73], [0.79, 4.36, 34.18], [2.03, 6.38, 31.01], [0.82, 4.34, 29.66], [3.15, 4.41, 27.84], [0.81, 4.37, 43.76], [6.76, 2.37, 42.19], [5.56, 4.37, 40.69], [6.75, 2.35, 37.27], [5.56, 4.36, 35.73], [4.36, 2.35, 34.18], [5.55, 4.35, 30.95], [4.39, 2.39, 29.42], [6.77, 2.36, 27.8], [0.81, 0.34, 43.76], [6.76, 6.4, 42.19], [5.56, 0.34, 40.69], [6.75, 6.38, 37.27], [5.56, 0.33, 35.73], [4.36, 6.38, 34.18], [5.54, 0.38, 30.95], [4.37, 6.41, 29.54], [6.8, 6.38, 27.92]], "relaxed_positions_A": [[1.78, 2.91, 6.64], [1.78, 6.69, 7.16], [4.01, 4.95, 7.47], [6.7, 4.94, 7.48], [1.78, 1.0, 7.94], [4.06, 0.29, 8.16], [6.66, 0.3, 8.16], [1.78, 4.73, 8.12], [5.35, 6.17, 8.73], [3.12, 2.58, 8.87], [0.46, 2.58, 8.88], [5.36, 1.86, 9.37], [3.12, 6.15, 9.61], [0.46, 6.14, 9.6], [5.36, 4.35, 10.04], [1.78, 0.53, 10.13], [5.36, 0.02, 10.59], [1.78, 4.21, 10.89], [4.08, 2.35, 11.3], [6.64, 2.35, 11.3], [1.78, 6.43, 11.5], [4.07, 5.93, 12.04], [6.64, 5.93, 12.03], [1.78, 2.16, 12.03], [5.36, 3.97, 12.5], [3.09, 0.2, 12.51], [0.49, 0.2, 12.51], [5.36, 7.68, 13.0], [3.09, 3.77, 13.23], [0.49, 3.77, 13.23], [5.36, 1.96, 13.8], [1.79, 6.16, 13.91], [5.36, 5.67, 14.31], [1.79, 1.8, 14.41], [4.06, 8.06, 14.98], [6.66, 8.06, 14.98], [1.79, 4.15, 15.22], [4.06, 3.57, 15.7], [6.66, 3.57, 15.7], [1.79, 7.86, 15.71], [5.36, 1.6, 16.17], [3.09, 5.9, 16.19], [0.49, 5.9, 16.19], [5.36, 5.32, 16.67], [3.09, 1.4, 16.9], [0.49, 1.4, 16.9], [5.36, 7.66, 17.48], [1.79, 3.79, 17.58], [5.36, 3.31, 17.98], [1.79, 7.5, 18.09], [4.06, 5.7, 18.66], [6.66, 5.7, 18.66], [1.79, 1.78, 18.89], [4.06, 1.2, 19.37], [6.66, 1.2, 19.37], [1.79, 5.5, 19.39], [5.35, 7.29, 19.84], [3.08, 3.54, 19.85], [0.49, 3.53, 19.86], [5.36, 3.01, 20.36], [3.04, 7.12, 20.56], [0.48, 7.12, 20.61], [5.37, 5.26, 21.04], [1.79, 1.38, 21.33], [5.4, 0.93, 21.7], [1.75, 5.16, 21.82], [4.04, 3.31, 22.32], [6.67, 3.31, 22.34], [1.78, 7.59, 22.52], [4.1, 7.0, 22.87], [6.71, 6.94, 23.09], [1.74, 3.32, 23.19], [5.31, 4.81, 23.65], [3.09, 1.1, 23.8], [0.5, 1.15, 23.75], [5.33, 0.5, 23.92], [3.09, 4.77, 24.28], [0.38, 4.56, 24.45], [5.22, 2.98, 24.82], [5.14, 6.69, 25.2], [4.49, 2.25, 43.71], [3.3, 0.24, 42.14], [2.09, 2.24, 40.64], [3.29, 0.22, 37.22], [2.1, 2.24, 35.67], [0.9, 0.22, 34.13], [2.17, 2.22, 30.64], [1.01, 0.21, 29.15], [3.33, 0.25, 27.5], [4.49, 6.28, 43.71], [3.3, 4.27, 42.14], [2.09, 6.28, 40.64], [3.29, 4.25, 37.22], [2.1, 6.27, 35.67], [0.9, 4.25, 34.13], [2.15, 6.24, 30.65], [0.93, 4.19, 29.17], [3.34, 4.3, 27.49], [0.92, 4.26, 43.71], [6.87, 2.26, 42.14], [5.67, 4.26, 40.64], [6.86, 2.24, 37.22], [5.67, 4.25, 35.67], [4.47, 2.24, 34.13], [5.69, 4.25, 30.64], [4.55, 2.23, 29.1], [6.91, 2.26, 27.53], [0.92, 0.23, 43.71], [6.87, 6.29, 42.14], [5.67, 0.23, 40.64], [6.86, 6.27, 37.22], [5.67, 0.22, 35.67], [4.47, 6.27, 34.13], [5.73, 0.23, 30.61], [4.52, 6.29, 29.14], [6.97, 6.25, 27.56]], "largest_force_eV_per_A": 0.074}, "notes_on_the_results": {"warnings": ["BiF₃'s bare levels, and so the dipole, are those of its partly filled plane, and may be far from a real surface's. So may the line-up, where the crystals hardly bond.", "The joined cell has next to no gap in r²SCAN, so the offsets depend on how the states there are filled.", "The comparison with measurements had no search of the whole zone, and took every spin–orbit shift from r²SCAN, so it doesn't test how the edges of BiF₃ are found here."]}, "run_times": ["structure search with the learned potential PET-MAD and D3 (116 atoms): 612 s on 16 vCPUs (AMD EPYC).", "r²SCAN+rVV10 potentials and edges of a bulk crystal in our DFT code, 2 runs (3 to 16 atoms): 3 to 6 s each on 16 vCPUs (AMD EPYC).", "HSE06 band edges of a bulk crystal in our DFT code, 2 runs (3 to 16 atoms): 12 to 13 s each on 16 vCPUs (Intel Xeon).", "r²SCAN+rVV10 relaxation of a slab in our DFT code, 3 runs (36 to 116 atoms): 36 to 1,197 s each on 16 vCPUs (AMD EPYC, Intel Xeon).", "r²SCAN+rVV10 single point of a slab in our DFT code, 3 runs (36 to 116 atoms): 22 to 225 s each on 16 vCPUs (AMD EPYC, Intel Xeon).", "HSE06 band edges of BiF₃, at listed points and over the zone, in our DFT code (16 atoms): 13 s on 16 vCPUs (AMD EPYC).", "HSE06 band edges of BiF₃ over the zone, without and with spin–orbit coupling, each started from r²SCAN, in our DFT code (16 atoms): 72 s on 16 vCPUs (Intel Xeon).", "HSE06 band edges of Cs₂O, at listed points and over the zone, in our DFT code (3 atoms): 12 s on 16 vCPUs (AMD EPYC)."]}